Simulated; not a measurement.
{"formula": "FrLiCdSe2", "space_group": "I-4m2", "property": "effective masses", "method": {"name": "r²SCAN+rVV10 without spin–orbit coupling or phonons, as the bare bands' conductivity masses, averaged over each edge's carriers at 300 K", "program": "The DFT code and BoltzTraP2 26.3.1", "known_error": "In our tests against HSE06 with spin–orbit coupling, r²SCAN's mean masses were 8% off for the electrons of 12 semiconductors and 13% off for the holes of nine, which were mostly too light."}, "notes": ["A carrier's mass is the harmonic mean over directions.", "The distance to the next band is the least at one k-point, among the states within 0.1 eV of the edge.", "Spin–orbit coupling on its heavy atoms can change the masses markedly.", "The remaining notes are on the crystal's structure and ground state.", "Nearly all the compounds of Fr from which the hull is built are copies of like elements' compounds, so a missing competing phase is likelier than usual.", "The gap in r²SCAN+rVV10 is typically 20 to 30% too narrow, by our tests.", "With spin–orbit coupling a gap in r²SCAN+rVV10 is usually too narrow, so it needn't be nearer the real one than the gap without."], "values": {"electron_mass_mₑ": 0.2, "electron_masses_by_direction_mₑ": {"in the ab plane": 0.19, "along c": 0.21}, "electron_density_of_states_mass_mₑ": 0.19, "effective_density_of_conduction_states_at_300_K_per_cm3": 2.1e+18, "conduction_bottom_at": "Γ", "distance_to_the_next_conduction_band_eV": 1.68, "hole_mass_mₑ": 1.4, "hole_masses_by_direction_mₑ": {"in the ab plane": 1.6, "along c": 1.1}, "hole_density_of_states_mass_mₑ": 1.5, "effective_density_of_valence_states_at_300_K_per_cm3": 4.7e+19, "valence_top_at": "Γ", "distance_to_the_next_valence_band_eV": 0.0}, "structure": {"cell": {"a": 4.395, "c": 14.835}, "sites": [["Fr", "2a", 0, 0, 0], ["Li", "2c", 0, 0.5, 0.25], ["Cd", "2d", 0, 0.5, 0.75], ["Se", "4e", 0, 0, 0.3512]], "relaxed_in": "r²SCAN+rVV10", "starting_structure": "a guess, made by putting other elements into another crystal's structure, with its cell estimated from like compounds, by learned potentials and a fit to DFT's volumes"}, "ground_state": {"method": "r²SCAN+rVV10", "program": "dft", "energy_above_hull_meV_per_atom": 0, "magnetic_order": "none"}, "run_times": {"this_property": ["r²SCAN+rVV10 single point with band energies, 4 runs (5 atoms, 64 k-points): from 14 s (bands at 48 k-points) to 61 s (bands at 122 k-points) on 4 vCPUs (Intel Xeon), summing to 2.4 min.", "r²SCAN+rVV10 single point with band energies, 2 runs (5 atoms, 64 k-points, bands at 320 k-points): 26 to 29 s each on 16 vCPUs (Intel Xeon).", "BoltzTraP2, band interpolation and Boltzmann transport (5 atoms, 4 bands, 318 irreducible k-points): 14 s on 4 vCPUs (AMD EPYC).", "Together these used 25 vCPU-minutes."]}}